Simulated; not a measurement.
{"formula": "La2RhN3", "space_group": "Immm", "property": "plasma frequency and Fermi velocity", "method": {"name": "r²SCAN", "program": "The DFT code and BoltzTraP2 26.3.1", "known_error": "In our tests on 28 metals, its plasma frequencies missed the measured ones by 13% in the median and were mostly too high, most of all in the magnets Fe and FeSn, at 1.7 and 2.6 times the measured."}, "notes": ["BoltzTraP2 interpolated the bands from 373 irreducible k-points. The sums over the Fermi surface are at 300 K, without spin–orbit coupling. The plasma frequency is Drude's, unscreened. All electrons are taken to have one mean free path λ, which isn't calculated. Correlations that make electrons heavier are left out."], "caution": "Some of these results are doubtful; see the notes after them.", "values": {"plasma_frequency_eV": 3.77, "rms_fermi_velocity_1e5_m_per_s": 4.78, "resistivity_times_mean_free_path_1e-16_ohm_m2": 19.3, "lowest_plasma_frequency_eV": 1.15, "highest_plasma_frequency_eV": 6.27, "resistivity_times_mean_free_path_along_best_axis_1e-16_ohm_m2": 7.59, "resistivity_times_mean_free_path_along_worst_axis_1e-16_ohm_m2": 85.4}, "structure": {"cell": {"a": 3.714, "b": 3.77, "c": 13.232}, "sites": [["La", "4i", 0, 0, 0.349], ["Rh", "2a", 0, 0, 0], ["N", "2d", 0.5, 0, 0.5], ["N", "4i", 0, 0, 0.1653]], "relaxed_in": "r²SCAN", "starting_structure": "a guess, made by putting other elements into another crystal's structure, and relaxing or resizing it with learned potentials"}, "ground_state": {"method": "r²SCAN", "program": "dft", "energy_above_hull_meV_per_atom": 0, "magnetic_order": "none"}, "notes_on_the_results": {"notes": ["The plasma frequency is 6.27 eV along b, 1.38 along a and 1.15 along c, with a root mean square of 3.77. On their own k-mesh, these sums have 0.37 states per eV and atom at the Fermi level.", "The resistivity times λ is 7.59 × 10⁻¹⁶ Ω m² along b, 82.3 along a and 85.4 along c, with a harmonic mean of 19.3.", "Its free electrons move almost only along one direction. Such a metal often opens a gap by a Peierls distortion, which needs a larger cell or less symmetry than the relaxation allows."]}, "run_times": {"this_property": ["r²SCAN single point with band energies, 2 runs (6 atoms, 512 k-points): 11 s (bands at 320 k-points) and 13 s (bands at 147 k-points) on 4 vCPUs (AMD EPYC).", "r²SCAN single point with band energies (6 atoms, 512 k-points, bands at 373 k-points): 10 s on 16 vCPUs (AMD EPYC).", "BoltzTraP2, band interpolation and Boltzmann transport, 2 runs (6 atoms, 4 bands): 3 s (147 irreducible k-points) and 4 s (373 irreducible k-points) on 4 vCPUs (Intel Xeon).", "Together these used 4.7 vCPU-minutes."]}}